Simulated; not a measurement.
{"property": "energy of slip along a plane", "host": "ZrN", "host_structure": "rock-salt", "slip": "slip by 1/2[1 -1 0] on (1 1 1)", "series": ["The slip by 1/2[1 -1 0] on (1 1 1) in rock-salt crystals", "Slip in rock-salt ZrN"], "definition": "It's the generalised stacking-fault energy: the excess over the perfect crystal, for each unit of area, as the crystal above a plane slips on that below. Its highest value is the unstable fault energy, and isn't a dislocation's Peierls barrier. On the straight path the atoms and the cell relax only along the normal. Its second half mirrors its first. On the free path they also relax sideways, at right angles to the vector. No atom relaxes along the vector, and the plane keeps its smallest cell, so a lower route may exist.", "method": "r²SCAN, with plane waves and PAW, in a leaning periodic cell of 16 atoms with no vacuum, and one slip plane in its 21 Å. The learned potential PET-MAD mapped 121 shifts, up to 1.1 Å to either side of the straight path. Its lowest route gave the free path's starts. The plane waves faded out smoothly about a cutoff of 510 eV, with Gaussian smearing of 0.2 eV, and energies are taken to zero width. It was relaxed on 17×17×3 k-points, and its energy is on 25×25×4. The DFT code's search for lower electronic states ran on each final structure, and included magnetic ones. PBEsol, RPBE and LDA repeated the highest points as single points on r²SCAN's structures, at 480, 480 and 480 eV. The structures were scaled by 0.993 for PBEsol, 1.007 for RPBE and 0.987 for LDA, which brings the pure host to that functional's own volume. There is no spin–orbit coupling, and no vibration or temperature. Neighbours are listed out to 2.80 Å, or to 1.22 times the nearest one's distance if that is more.", "known_errors": "The energy of slip hasn't been checked against measurements. Cells half as long again moved six curves' tops by 0.3% on average. A search on a wider grid, with about four times the points, found no lower unbroken path for any of 20 curves drawn at random.", "geometry_r2SCAN": {"vector_in_the_printed_cells_ang": [1.621, -2.808, 0.0], "its_length_ang": 3.243, "gap_between_the_atomic_planes_ang": 1.324}, "straight_path": {"highest_energy_mJ_per_m2": {"r2SCAN": 2104, "PBEsol": 2344, "RPBE": 1921, "LDA": 2489}, "agreement": "The methods agree on the sign. They span 568, or 26% of their mean size.", "its_share_of_the_vector": 0.5, "steepest_slope_r2SCAN_GPa": 28.82, "curve_r2SCAN": {"share_of_the_vector": [0.083, 0.167, 0.25, 0.333, 0.417, 0.5], "energy_mJ_per_m2": [357, 1105, 1688, 1973, 2079, 2104], "restoring_stress_GPa": [24.18, 27.16, 15.72, 6.51, 2.07, 0.0], "expansion_along_the_normal_ang": [0.04, 0.14, 0.26, 0.34, 0.39, 0.41], "shortest_distance_across_the_plane_ang": ["Zr–N 2.15", "Zr–N 2.11", "Zr–N 2.11", "Zr–N 2.11", "Zr–N 2.11", "Zr–N 2.11"]}, "at_the_highest_point_r2SCAN": {"on_the_coarser_mesh_mJ_per_m2": 2104, "nearest_inequivalent_atoms": [{"element": "Zr", "height_ang": -3.52, "neighbours_ang": "3 N at 2.265, 3 N at 2.304", "bader_charge_e": 2.0}, {"element": "N", "height_ang": -2.25, "neighbours_ang": "3 Zr at 2.265, 3 Zr at 2.281", "bader_charge_e": -1.96}, {"element": "Zr", "height_ang": -0.94, "neighbours_ang": "1 N at 2.105, 3 N at 2.281", "bader_charge_e": 1.62}, {"element": "N", "height_ang": 0.94, "neighbours_ang": "1 Zr at 2.105, 3 Zr at 2.228", "bader_charge_e": -1.82}, {"element": "Zr", "height_ang": 2.15, "neighbours_ang": "3 N at 2.228, 3 N at 2.289", "bader_charge_e": 2.13}, {"element": "N", "height_ang": 3.47, "neighbours_ang": "3 Zr at 2.289, 3 Zr at 2.294", "bader_charge_e": -1.97}], "cell_ang": [[3.243, 0.0, 0.0], [1.621, 2.808, 0.0], [0.811, 0.468, 21.591]], "atoms_ang": ["N 3.243 1.872 0.730", "Zr 1.621 0.936 2.071", "N 4.864 2.808 3.378", "Zr 3.243 1.872 4.678", "N 1.621 0.936 6.035", "Zr 4.864 2.808 7.377", "N 3.243 1.872 8.652", "Zr 1.621 0.936 9.956", "N 2.432 1.404 11.841", "Zr 0.811 0.468 13.049", "N 4.054 2.340 14.367", "Zr 2.432 1.404 15.693", "N 0.811 0.468 17.032", "Zr 4.054 2.340 18.362", "N 2.432 1.404 19.673", "Zr 0.811 0.468 20.984"]}}, "free_path": {"highest_energy_mJ_per_m2": {"r2SCAN": 1514, "PBEsol": 1623, "RPBE": 1396, "LDA": 1702}, "agreement": "The methods agree on the sign. They span 306, or 20% of their mean size.", "its_share_of_the_vector": 0.71, "curve_r2SCAN": {"share_of_the_vector": [0.083, 0.167, 0.25, 0.333, 0.417, 0.5, 0.583, 0.667, 0.71, 0.75, 0.833, 0.917], "energy_mJ_per_m2": [347, 1022, 1460, 1463, 1203, 1050, 1203, 1463, 1514, 1460, 1022, 347], "restoring_stress_GPa": [22.87, 23.24, 8.37, -6.84, -9.82, 0.0, 9.82, 6.84, -0.26, -8.37, -23.24, -22.87], "expansion_along_the_normal_ang": [0.04, 0.13, 0.22, 0.26, 0.24, 0.23, 0.24, 0.26, 0.24, 0.22, 0.13, 0.04], "move_to_the_side_ang": [0.04, 0.14, 0.36, 0.67, 0.87, 0.93, 0.87, 0.67, 0.51, 0.36, 0.14, 0.04], "shortest_distance_across_the_plane_ang": ["Zr–N 2.17", "Zr–N 2.17", "Zr–N 2.24", "Zr–N 2.25", "Zr–N 2.27", "Zr–N 2.39", "Zr–N 2.27", "Zr–N 2.25", "Zr–N 2.29", "Zr–N 2.24", "Zr–N 2.17", "Zr–N 2.17"]}, "at_the_highest_point_r2SCAN": {"on_the_coarser_mesh_mJ_per_m2": 1515, "nearest_inequivalent_atoms": [{"element": "Zr", "height_ang": -3.39, "neighbours_ang": "3 N at 2.264, 1 N at 2.304, 2 N at 2.309", "bader_charge_e": 2.0}, {"element": "N", "height_ang": -2.12, "neighbours_ang": "3 Zr at 2.264, 2 Zr at 2.277, 1 Zr at 2.308", "bader_charge_e": -1.98}, {"element": "Zr", "height_ang": -0.81, "neighbours_ang": "2 N at 2.277, 1 N at 2.288, 1 N at 2.293, 1 N at 2.308", "bader_charge_e": 1.78}, {"element": "N", "height_ang": 0.81, "neighbours_ang": "1 Zr at 2.288, 3 Zr at 2.295, 1 Zr at 2.299", "bader_charge_e": -1.86}, {"element": "Zr", "height_ang": 2.14, "neighbours_ang": "2 N at 2.274, 1 N at 2.282, 3 N at 2.297", "bader_charge_e": 2.03}, {"element": "N", "height_ang": 3.43, "neighbours_ang": "2 Zr at 2.274, 1 Zr at 2.282, 3 Zr at 2.289", "bader_charge_e": -1.98}], "cell_ang": [[3.243, 0.0, 0.0], [1.621, 2.808, 0.0], [1.597, 0.136, 21.426]], "atoms_ang": ["N 3.243 1.872 0.651", "Zr 1.622 0.937 1.992", "N 4.864 2.808 3.302", "Zr 3.241 1.871 4.600", "N 1.620 0.935 5.953", "Zr 4.866 2.810 7.302", "N 3.243 1.872 8.575", "Zr 1.600 0.924 9.889", "N 3.225 1.076 11.500", "Zr 1.601 0.138 12.830", "N 4.838 2.007 14.125", "Zr 3.218 1.071 15.441", "N 1.598 0.136 16.788", "Zr 4.840 2.008 18.121", "N 3.218 1.072 19.430", "Zr 1.597 0.135 20.741"]}}, "perfect_crystal_r2SCAN": {"space_group": "Fm-3m (225)", "unstrained_cell_to_which_the_indices_refer": {"a_ang": 4.586, "b_ang": 4.586, "c_ang": 4.586, "alpha": 90.0, "beta": 90.0, "gamma": 90.0}, "bulk_modulus_at_fixed_shape_and_sites_GPa": 262, "atoms": [{"element": "N", "neighbours_ang": "6 Zr at 2.293", "bader_charge_e": -1.98}, {"element": "Zr", "neighbours_ang": "6 N at 2.293", "bader_charge_e": 1.98}]}, "run_times": ["r²SCAN relaxation of the perfect crystal, in the DFT code (2 atoms): 22 s on 8 vCPUs (AMD EPYC).", "a search of paths of slip on the learned potential PET-MAD (10 atoms): 24 s on 16 vCPUs (Intel Xeon).", "r²SCAN single points of the perfect crystal, in the DFT code (16 atoms): 401 s on 8 vCPUs (AMD EPYC 9755).", "r²SCAN relaxations and single points along a slip, in the DFT code, in which at least one calculation stopped for want of memory, 16 runs (16 atoms): 773 to 1,290 s each on 16 vCPUs (AMD EPYC 9755, Intel Xeon 6975P-C).", "r²SCAN relaxations and single points along a slip, in the DFT code, 3 runs (16 atoms): 514 to 957 s each on 16 vCPUs (AMD EPYC 9755).", "PBEsol search for the perfect crystal's volume, in the DFT code (2 atoms): 23 s on 8 vCPUs (Intel Xeon).", "PBEsol single points on r²SCAN's structures, in the DFT code (16 atoms): 639 s on 16 vCPUs (AMD EPYC 9755).", "RPBE search for the perfect crystal's volume, in the DFT code (2 atoms): 23 s on 8 vCPUs (Intel Xeon).", "RPBE single points on r²SCAN's structures, in the DFT code (16 atoms): 36 s on one H100.", "LDA search for the perfect crystal's volume, in the DFT code (2 atoms): 22 s on 8 vCPUs (Intel Xeon).", "LDA single points on r²SCAN's structures, in the DFT code (16 atoms): 30 s on one H100."]}